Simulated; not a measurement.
{"series": "Adsorption of NHx on AlN(0001), with OH on three in four of the top Al atoms and H₂O on the rest", "what_changes": "the number of H", "about": "These values are gathered from the members' own records, and the series may have further members that aren't given here. A pair of members is compared in the methods that have both. The methods disagree on it if two put it in opposite orders, each by more than any stated margin, and it's otherwise too close to tell if one is within that margin. Signs are counted likewise. A percentage is null where the mean size is within the margin. Agreement between methods doesn't show that they're right.", "quantities": [{"quantity": "adsorption energy, in eV", "methods_and_checks": ["Plane-wave PAW DFT, with one adsorbate in a periodic slab's cell. A learned potential proposed the poses, r²SCAN+rVV10 relaxed the best, and the other functionals took its lowest structure, which they relaxed again on metals and left as it was elsewhere, so another form may be lower in them. Each value is for the lowest structure found in which the adsorbate stays whole, counted from the clean slab and the free adsorbate, and is negative for binding. A member that reacted in every start, or in effect in its lowest structure, is missing. Reactions weren't searched for and no barrier was calculated, so a member with no remark on a lower product may be only metastable too. Members can also differ in their cell, as each one's coverage shows, and unlike surfaces in their slab's thickness and in how fully they're ended."], "members": [{"member": "N", "note": "1.0 per nm²; no bond to the surface; counted from a metastable form of the clean slab; the search also met a lower product of a reaction, at -1.80 eV in r²SCAN+rVV10; its class is unchecked against measurements", "r²SCAN+rVV10": -0.08, "rev-vdW-DF2": -0.09, "RPBE-D3": -0.08, "HSE06-D3": -0.07, "ωB97M-V": -0.07}, {"member": "NH2", "note": "1.0 per nm²; hydrogen-bonded; counted from a metastable form of the clean slab; its class is unchecked against measurements", "r²SCAN+rVV10": -0.49, "rev-vdW-DF2": -0.49, "RPBE-D3": -0.42, "HSE06-D3": -0.43, "ωB97M-V": -0.33}, {"member": "NH3", "note": "1.0 per nm²; hydrogen-bonded; counted from a metastable form of the clean slab; the search also met a lower product of a reaction, at -0.88 eV in r²SCAN+rVV10; its class is unchecked against measurements", "r²SCAN+rVV10": -0.48, "rev-vdW-DF2": -0.48, "RPBE-D3": -0.43, "HSE06-D3": -0.48, "ωB97M-V": -0.4}], "agreement": {"margin": 0.05, "all methods": {"on_each_member's_sign": {"agree": 3, "disagree": 0}, "on_each_pair's_order": {"agree": 2, "disagree": 0, "too_close_to_tell": 1}}, "rev-vdW-DF2 against r²SCAN+rVV10": {"on_each_member's_sign": {"agree": 3, "disagree": 0}, "on_each_pair's_order": {"agree": 2, "disagree": 0, "too_close_to_tell": 1}, "mean_difference": -0.00333, "mean_absolute_difference_as_percent_of_the_mean_size": 1.0, "mean_absolute_difference_in_changes_between_members_as_percent_of_their_mean_size": 2.4}, "RPBE-D3 against r²SCAN+rVV10": {"on_each_member's_sign": {"agree": 3, "disagree": 0}, "on_each_pair's_order": {"agree": 2, "disagree": 0, "too_close_to_tell": 1}, "mean_difference": 0.04, "mean_absolute_difference_as_percent_of_the_mean_size": 11.4, "mean_absolute_difference_in_changes_between_members_as_percent_of_their_mean_size": 17.1}, "HSE06-D3 against r²SCAN+rVV10": {"on_each_member's_sign": {"agree": 3, "disagree": 0}, "on_each_pair's_order": {"agree": 2, "disagree": 0, "too_close_to_tell": 1}, "mean_difference": 0.0233, "mean_absolute_difference_as_percent_of_the_mean_size": 6.7, "mean_absolute_difference_in_changes_between_members_as_percent_of_their_mean_size": 14.6}, "ωB97M-V against r²SCAN+rVV10": {"on_each_member's_sign": {"agree": 3, "disagree": 0}, "on_each_pair's_order": {"agree": 2, "disagree": 0, "too_close_to_tell": 1}, "mean_difference": 0.0833, "mean_absolute_difference_as_percent_of_the_mean_size": 23.8, "mean_absolute_difference_in_changes_between_members_as_percent_of_their_mean_size": 36.6}}}]}